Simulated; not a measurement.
{"title": "Ordered monolayers of R–SiMe₂(NMe₂) (R = pentafluorophenyl) on α-cristobalite SiO₂(101) with 4.9 single silanols per nm²", "method": "Plane-wave PAW DFT in VASP 6.6.1, at 0 K with no vibrations. rev-vdW-DF2 relaxed the structures, and r²SCAN+rVV10, optB88-vdW and BEEF-vdW are single points on those. The three vdW-DFs use VASP's recommended PAW datasets at 500 eV, and r²SCAN+rVV10 harder ones at 600 eV. The single points have real-space projectors, a dipole correction and on a metal a finer mesh of k-points than the relaxations. Smearing is Gaussian, of 0.15 eV on a metal and otherwise 0.03, and energies are extrapolated to none. At each density, rigid molecules with extended chains were packed from random starts, the learned potential PET-MAD-S with D3 relaxed and varied the best of those, and DFT relaxed the lowest few. The free molecule is the lowest of up to four conformers, with its chain extended.", "known_errors": "This kind of calculation missed our marks against measured monolayers, each of which was compared at its measured density, or else at the one with the lowest energy per molecule. For 33 layers the change of work function was off by 0.5 to 0.6 eV (69 to 87%, by the functional), mostly too negative, which is about as poor as guessing one value. Only 8 of those were measured from a clean face, and there rev-vdW-DF2 was off by 0.4 eV (56%). The tilts of 22 were off by 23° (109%), mostly too large. The thicknesses of 13 were off by 18%, and the densities of 18 by 19%, both mostly too small. The energies are unchecked. A second, harder search of 55 random layers found a packing over 0.1 eV lower for 3 of them, by up to 0.3 eV (16%). It moved their changes of work function, which depend strongly on the packing, by about 0.14 eV (12%) on average, and by up to 1.6 eV. Finer k-points moved 16 layers' energies by at most 0.02 eV (0.3% on average). The layer is a perfect crystal with at most three molecules in its cell, on a flat face. So small a cell can space the heads unevenly, which overstates a layer's crowding. A real layer has disordered chains, domains and pinholes, and may rebuild the face, as thiolates do on Cu, Ag and Au by binding adatoms. The search started from the stated form of the head, with acidic protons free to move, so another form may be lower. No barrier to forming the layer, or to its falling apart, was calculated. The energies leave out the entropy that a gas loses on binding, and any solvent, so they don't by themselves say which density forms. ", "face": {"name": "α-cristobalite SiO₂(101) with 4.9 single silanols per nm²", "made": "The slab was cut from the bulk crystal, with two sheets of tetrahedra. Its lowest layers are held at the bulk's places, and their cut bonds are capped with H. Its top was annealed with the learned potential PET-MAD-S 1.6, and r²SCAN+rVV10 then chose among several forms. It keeps the lattice constants of r²SCAN+rVV10, and was relaxed again in each layer's own cell."}, "molecule": {"formula": "C₁₀H₁₂F₅NSi", "smiles": "CN(C)[Si](C)(C)c1c(F)c(F)c(F)c(F)c1F", "R": "pentafluorophenyl"}, "equation": "O–H* + R–SiMe₂(NMe₂) → O–SiMe₂R* + HNMe₂", "notation": "* marks what is on the face, and a negative energy is downhill from the clean face and the gas. A tilt is from the face's normal, and the thickness runs from the clean face's highest atom to each molecule's highest, both other than H, and is averaged over the cell's molecules. The change of work function is that of the vacuum level over the face, against that under the slab. It leaves out band bending.", "layers": [{"molecules_per_nm²": 2.45, "area_per_molecule_Å²": 40.8, "molecules_in_the_cell": 2, "k_points": "2×2", "energy_of_the_equation_per_molecule_eV": {"rev-vdW-DF2": -0.97, "r²SCAN+rVV10": -1.12, "optB88-vdW": -1.27, "BEEF-vdW": -0.96}, "energy_per_area_in_rev-vdW-DF2_eV_per_nm²": -2.4, "change_of_work_function_eV": {"rev-vdW-DF2": 0.2, "r²SCAN+rVV10": 0.19, "optB88-vdW": 0.2, "BEEF-vdW": 0.22}, "tilt_of_each_tail_degrees": [41, 47], "thickness_Å": 6.2, "each_molecule's_bonds_to_the_face_Å": ["Si–O 1.67", "Si–O 1.66"], "packings_relaxed_with_the_potential": 80, "DFT's_other_packings_above_it_eV_per_molecule": [0.05, 0.11]}], "structure_of_one_layer": {"molecules_per_nm²": 2.45, "cell_Å": [[7.455, -6.346, 0.0], [5.402, 6.346, 0.0], [0.0, 0.0, 36.0]], "atoms_Å": ["O 9.59 -2.07 2.33 held", "Si 10.32 -0.63 2.35 held", "H 10.81 -0.36 1.00 held", "O 9.27 0.52 2.77 held", "Si 5.98 -2.88 2.84 held", "H 5.46 -2.99 1.47 held", "O 7.45 -3.53 2.90 held", "O 6.11 -1.33 3.29 held", "Si 8.96 -3.16 3.35 held", "O 11.53 -0.60 3.41 held", "Si 9.11 1.72 3.86", "O 5.02 -3.67 3.90", "O 8.99 -2.51 4.84", "O 8.89 1.13 5.36", "O 7.63 -4.27 6.24", "Si 8.37 -2.82 6.31", "O 7.30 -1.66 6.72", "Si 9.46 1.29 6.88", "O 10.94 0.62 7.00", "O 4.19 -3.50 7.35", "Si 7.07 -5.33 7.35", "O 9.53 -2.79 7.45", "Si 7.17 -0.52 7.87", "O 8.44 0.50 7.86", "O 7.13 -4.66 8.84", "H 7.98 -4.69 9.32", "O 7.12 -1.17 9.36", "O 5.86 1.10 2.33 held", "Si 6.59 2.54 2.35 held", "H 7.08 2.81 1.00 held", "O 5.54 3.69 2.77 held", "Si 2.25 0.29 2.84 held", "H 1.73 0.18 1.47 held", "O 3.73 -0.36 2.90 held", "O 2.38 1.84 3.29 held", "Si 5.23 0.02 3.35 held", "O 7.81 2.58 3.41 held", "Si 5.37 4.89 3.87", "O 1.29 -0.50 3.90", "O 5.28 0.60 4.87", "O 5.13 4.28 5.36", "O 3.84 -1.06 6.37", "Si 4.67 0.35 6.36", "O 3.65 1.57 6.70", "Si 5.72 4.44 6.87", "O 7.17 3.73 6.98", "O 0.51 -0.34 7.27", "Si 3.27 -2.15 7.43", "O 5.82 0.32 7.52", "Si 3.41 2.71 7.84", "O 4.69 3.72 7.91", "O 3.29 -1.54 8.94", "O 3.08 2.06 9.31", "H 3.72 1.43 9.71", "Si 3.08 -2.36 10.39", "C 1.71 -3.59 10.19", "C 4.69 -3.13 10.89", "C 2.44 -1.22 11.77", "C 1.21 -0.57 11.61", "F 0.60 -0.59 10.40", "C 0.55 0.09 12.65", "F -0.66 0.67 12.45", "C 1.13 0.13 13.91", "F 0.51 0.77 14.92", "C 2.35 -0.51 14.12", "F 2.93 -0.47 15.34", "C 2.97 -1.17 13.06", "F 4.14 -1.80 13.36", "H 0.76 -3.11 9.90", "H 1.57 -4.07 11.17", "H 1.95 -4.37 9.45", "H 5.15 -3.65 10.04", "H 5.39 -2.35 11.22", "H 4.56 -3.83 11.73", "Si 7.99 -1.21 10.77", "C 8.21 -2.93 11.43", "C 9.67 -0.43 10.55", "C 6.97 -0.20 12.05", "C 5.72 0.39 11.83", "F 5.07 0.23 10.63", "C 5.08 1.21 12.75", "F 3.90 1.81 12.45", "C 5.69 1.45 13.98", "F 5.09 2.25 14.89", "C 6.93 0.87 14.26", "F 7.52 1.10 15.45", "C 7.53 0.07 13.30", "F 8.74 -0.46 13.61", "H 7.29 -3.54 11.39", "H 8.53 -2.87 12.48", "H 9.01 -3.43 10.87", "H 10.20 -0.96 9.74", "H 9.63 0.63 10.28", "H 10.26 -0.54 11.47"]}, "run_times": ["rev-vdW-DF2 relaxation of a molecule in VASP, with the learned potential PET-MAD-S choosing the steps, 2 runs (29 atoms): 878 to 1,075 s each on 32 vCPUs (AMD EPYC).", "single points of a molecule in VASP, in rev-vdW-DF2, optB88-vdW, BEEF-vdW (29 atoms): 715 s on 32 vCPUs (Intel Xeon).", "single points of a molecule in VASP, in r²SCAN+rVV10 (29 atoms): 631 s on 32 vCPUs (AMD EPYC).", "rev-vdW-DF2 relaxation of a molecule in VASP, with the learned potential PET-MAD-S choosing the steps (10 atoms): 458 s on 8 vCPUs (AMD EPYC).", "single points of a molecule in VASP, in rev-vdW-DF2, optB88-vdW, BEEF-vdW (10 atoms): 708 s on 8 vCPUs (AMD EPYC).", "single points of a molecule in VASP, in r²SCAN+rVV10 (10 atoms): 599 s on 8 vCPUs (AMD EPYC).", "search over packings with the learned potential PET-MAD-S and D3 (94 atoms): 748 s on 32 vCPUs (AMD EPYC).", "rev-vdW-DF2 relaxation in VASP, with the learned potential PET-MAD-S choosing the steps, 6 runs (56 to 94 atoms): 539 to 797 s each on 32 vCPUs (AMD EPYC, Intel Xeon).", "single points in VASP, in rev-vdW-DF2, optB88-vdW, BEEF-vdW, 2 runs (56 to 94 atoms): 581 to 1,016 s each on 32 vCPUs (AMD EPYC).", "single points in VASP, in r²SCAN+rVV10, 2 runs (56 to 94 atoms): 792 to 1,023 s each on 32 vCPUs (AMD EPYC, Intel Xeon).", "single points in VASP, in rev-vdW-DF2, with spin (94 atoms): 500 s on 32 vCPUs (AMD EPYC)."]}